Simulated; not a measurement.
{"material": "Pm-3m TmTl(110) on Amm2 La₄O₄Se₃(110)", "family": "metals on semiconductors and insulators", "design": {"substrate": "La4O4Se3", "film": "TmTl", "fit": 1}, "method": "One abrupt interface between two stoichiometric slabs in vacuum, at 0 K, with the film strained to the substrate. Indices are on the axes of each space group's standard setting. Each crystal was relaxed beforehand in r²SCAN+rVV10 in VASP. The learned potential PET-MAD ranked its faces and endings, and with D3 chose the arrangement, and but for magnetic metals and some other magnets set the film's thinning and inner displacements and each slab's far face, which DFT holds as they are. r²SCAN+rVV10 in our DFT code (PAW, 480 eV, dipole correction) relaxed up to 6 Å on each side of the interface, and the same atoms of each slab alone, for up to three pairs of endings. The values are those of the pair with the highest work of separation less the cost of its two cuts, which is the potential's less what the bare slabs gain in DFT. Band edges are those of the unstrained bulk crystals in HSE06, plus any spin–orbit shift from r²SCAN in VASP, lined up by the atoms' potentials in each slab's middle, and followed to the interface along any field there.", "check_against_measurements": {"summary": "The barriers were compared with published measurements on 249 pairs, whatever face was measured and with a pair's two barriers related by its measured gap, and were 0.45 eV off for electrons and 0.53 for holes (root mean square), with the largest misses on wide gaps. Their differences between two substrates under one metal beat predicting none, though for electrons only narrowly without the gaps of over 5 eV, but those between two metals on one substrate didn't: they were 0.44 eV off against 0.38, though 70% of those measured at 0.2 eV or more had the right sign. The works were compared with those of 62 pairs, mostly from liquid drops on ceramics or glass and then raised by 28% (the median by which the solid metals' calculated surface energies exceed their liquids' measured surface tensions), and were 0.76 J/m² too high on average, most of all on nitrides, SiC and diamond, and their differences were worse than predicting none (1.04 against 0.54 J/m²). The dipole is unchecked. Where two metals' barriers were calculated to differ by 0.65 eV or more, the measured difference was typically a third of that, so a ranking of metals is the calculation's, and may not hold in real contacts. The 25 electron barriers that were calculated at 0.6 eV or less, with 1.5 eV or more for holes, were 0.5 eV too low on average. About a fifth of the library was added after this comparison: most of its magnets, ordered alloys and semimetals, every crystal of over 24 atoms, and those with Pr, Nd or a noble gas. Eleven electron barriers with those metals, seven of them Cr's, were then 0.77 eV off, or 0.43 without Cr on BN, which was 2.2 eV too low. Three more were stopped unfinished.", "properties": {"electron barrier": {"bar": "missed, with an error in a change of substrate of 0.63 eV, against a bar of 0.40 and 1.31 for predicting no change", "least_change_taken_as_resolved": "0.65 eV"}, "hole barrier": {"bar": "missed, with an error in a change of substrate of 0.80 eV, against a bar of 0.40 and 1.71 for predicting no change", "least_change_taken_as_resolved": "0.8 eV"}}, "failed": {"a barrier's change between two metals on one substrate": "an error of 0.44 eV, against a bar of 0.40 and 0.38 for predicting no change", "work of separation": "an error in a change of 1.04 J/m², against a bar of 0.45 and 0.54 for predicting no change"}}, "known_limit": "Against measurements of liquid metals on crystals with a gap, this method's works of separation did worse than predicting no change. They are those of ideal, clean faces, and can be many times the measured ones, above all on diamond, SiC and nitrides. Where our DFT code holds a lanthanide's 4f shell in the core, it uses pslibrary's PAW files with an added f projector. That projector was set by agreement with VASP, so a repeat in VASP isn't wholly independent. Our DFT code often warns that a k-mesh, which is shifted off Γ, lacks the crystal's symmetry. For 107 bulk crystals with that warning, the HSE06 gaps were within 0.1 eV of VASP's. Its effect on the slabs is untested.", "warnings": ["The 4f electrons of Tm are held in the core, as for a trivalent atom, by pslibrary's PAW files with an added f projector that was set by agreement with VASP.", "Nothing tests how far the two crystals would react in time, or whether this interface could be grown. Other faces, endings or oxygen contents can give very different values."], "caution": "Some of these results are doubtful; see the notes after them.", "substrate": {"formula": "La4O4Se3", "space_group": "Amm2", "lattice_lengths_A": [8.534, 4.092, 13.157], "face": "(110)", "cells_in_the_ending": 1, "outer_planes_before_relaxing": "LaO, Se at 0.4 Å, La₂O₂Se at 0.9 Å, Se at 1.5 Å (the cut goes through a plane of La₂O₂, and leaves it partly filled, with LaO)", "on_the_relaxed_bare_face": "each element's outermost atom lies at a depth of 0.0 Å for Se, 0.7 Å for O and 0.7 Å for La", "hse06_gap_eV": 2.23, "r2scan_rvv10_gap_without_spin_orbit_coupling_eV": 1.81, "spin_orbit_coupling_included": true, "bare_ionisation_energy_eV": 5.75, "bare_electron_affinity_eV": 3.52}, "film": {"formula": "TmTl", "space_group": "Pm-3m", "lattice_lengths_A": [3.707, 3.707, 3.707], "face": "(110)", "cells_in_the_ending": 1, "outer_planes_before_relaxing": "TmTl, TmTl at 2.6 Å", "on_the_relaxed_bare_face": "each element's outermost atom lies at a depth of 0.0 Å for Tl and 0.2 Å for Tm", "note": "The lattice lengths are the unstrained crystal's, and the bare levels the strained film's.", "bare_work_function_eV": 3.84}, "fit": "6 cells of TmTl(110) on 1 of La₄O₄Se₃(110), with [1-12] along [1-10], in 124.5 Å² and 170 atoms; the film is strained by +4.2% and +2.5% in the plane and −3.4% along its normal", "values": {"electron_barrier_eV": 0.3, "hole_barrier_eV": 1.93, "work_of_separation_J_per_m2": 2.22, "shortest_distance_across_A": 2.02, "interface_dipole_eV": 0.03}, "standard_errors": {}, "definitions": {"electron_barrier_eV": "The substrate's conduction edge less the Fermi level.", "hole_barrier_eV": "The Fermi level less the substrate's valence edge.", "work_of_separation_J_per_m2": "The energy to part the interface into two relaxed slabs, with the film still strained.", "shortest_distance_across_A": "The shortest distance between an atom of the substrate and one of the film.", "interface_dipole_eV": "How far joining raises the film's levels against the substrate's, from where a common vacuum level puts them."}, "search": ["the learned potential PET-MAD, with D3's dispersion, relaxed 32 placings, and has a work of separation of 2.12 J/m² for this one", "La₄O₄Se₃ ends, before relaxing and in one cell of its face, in LaO, Se at 0.4 Å, La₂O₂Se at 0.9 Å, Se at 1.5 Å (the cut goes through a plane of La₂O₂, and leaves it partly filled, with LaO)", "TmTl ends, before relaxing and in one cell of its face, in TmTl, TmTl at 2.6 Å", "the potential has no spin, and was given Y in place of Tm"], "other_endings": [], "bonding": "shortest distance across 2.02 Å (Tm–O, the film's atom first); contacts within 1.17 times their covalent radii and 0.7 Å of both atoms' shortest: Tm–O 3.2 per nm² at 2.02–2.17 Å, Tm–Se 3.2 per nm² at 2.66–2.81 Å, Tl–Se 0.8 per nm² at 3.01 Å, Tl–La 5.6 per nm² at 3.29–3.92 Å", "structure": {"cell_A": [[9.465, 0.0, 0.0], [0.0, 13.157, 0.0], [0.0, 0.0, 44.8]], "symbols": "O La Se La La O O Se Se La O O La Se La La O O Se Se La O O La Se La La O O Se Se La O O La Se La La O O Se Se La O O La Se La La O O Se Se La O O La Se La La O O Se Se La O O La Se La La O O Se Se La O O La Se La La O O Se Se La O O La Se La La O O Se Se La O O La Se La La O O Se Se La O Tm Tl Tm Tl Tm Tl Tm Tl Tm Tl Tm Tl Tm Tl Tm Tl Tm Tl Tm Tl Tm Tl Tm Tl Tm Tl Tm Tl Tm Tl Tm Tl Tm Tl Tm Tl Tm Tl Tm Tl Tm Tl Tm Tl Tm Tl Tm Tl Tm Tl Tm Tl Tm Tl Tm Tl Tm Tl Tm Tl", "substrate_atoms": 110, "positions_from_the_learned_potential_A": [[7.81, 1.24, 6.98], [3.29, 2.44, 7.15], [8.0, 4.89, 6.84], [1.1, 6.61, 7.98], [6.4, 0.03, 7.84], [1.55, 1.46, 7.76], [5.75, 8.11, 7.96], [1.88, 10.69, 7.75], [5.86, 4.38, 7.87], [8.92, 2.4, 8.5], [9.07, 7.75, 8.8], [4.27, 1.09, 8.49], [4.16, 9.13, 8.91], [8.41, 11.26, 8.99], [2.22, 13.11, 9.54], [6.93, 6.92, 9.35], [2.3, 7.63, 9.52], [7.05, 1.35, 9.66], [2.72, 4.25, 9.34], [6.17, 11.2, 10.14], [0.5, 9.07, 10.5], [0.47, 1.21, 10.48], [5.06, 7.72, 10.65], [5.14, 2.4, 10.57], [9.19, 4.72, 10.8], [3.24, 6.55, 11.49], [8.02, 0.18, 11.47], [3.27, 1.16, 11.35], [7.98, 8.14, 11.48], [3.3, 10.73, 11.51], [6.94, 4.67, 11.88], [1.44, 2.43, 12.28], [1.4, 7.76, 12.33], [6.03, 1.18, 12.38], [5.98, 9.02, 12.4], [0.55, 11.29, 12.74], [4.16, 13.16, 13.28], [8.89, 6.82, 13.28], [4.16, 7.72, 13.28], [8.89, 1.53, 13.28], [4.16, 4.08, 13.28], [7.77, 11.29, 13.81], [2.34, 9.02, 14.15], [2.28, 1.18, 14.18], [6.92, 7.76, 14.22], [6.86, 2.44, 14.25], [1.43, 4.71, 14.58], [5.04, 6.58, 15.12], [0.31, 0.24, 15.12], [5.04, 1.14, 15.12], [0.31, 8.11, 15.12], [5.04, 10.66, 15.12], [8.65, 4.71, 15.66], [3.22, 2.44, 15.99], [3.17, 7.76, 16.02], [7.8, 1.18, 16.07], [7.75, 9.02, 16.09], [2.32, 11.29, 16.43], [5.93, 13.16, 16.97], [1.19, 6.82, 16.97], [5.93, 7.72, 16.97], [1.19, 1.53, 16.97], [5.93, 4.08, 16.97], [0.07, 11.29, 17.5], [4.11, 9.02, 17.84], [4.05, 1.18, 17.87], [8.69, 7.76, 17.91], [8.63, 2.44, 17.94], [3.2, 4.71, 18.27], [6.81, 6.58, 18.81], [2.08, 0.24, 18.81], [6.81, 1.14, 18.81], [2.08, 8.11, 18.81], [6.81, 10.66, 18.81], [0.96, 4.71, 19.35], [4.98, 2.49, 19.66], [4.92, 7.76, 19.71], [0.13, 1.18, 19.79], [0.05, 9.06, 19.72], [4.12, 11.27, 20.2], [7.68, 0.07, 20.63], [2.95, 6.71, 20.62], [7.69, 7.75, 20.64], [3.0, 1.52, 20.67], [7.88, 4.03, 20.6], [1.85, 11.32, 21.24], [5.85, 9.0, 21.48], [5.78, 1.21, 21.58], [0.98, 7.82, 21.5], [1.01, 2.53, 21.59], [4.97, 4.76, 21.91], [8.61, 6.47, 22.35], [3.82, 0.26, 22.55], [8.48, 1.35, 22.61], [3.86, 7.98, 22.47], [8.33, 10.83, 22.47], [1.76, 4.98, 23.38], [6.57, 2.62, 23.29], [6.67, 7.76, 23.36], [1.8, 1.07, 23.28], [1.9, 8.97, 23.27], [4.93, 10.56, 24.86], [0.06, 0.07, 24.1], [4.72, 6.61, 24.18], [0.05, 7.74, 24.23], [4.64, 1.66, 24.28], [7.74, 5.0, 24.99], [1.11, 10.81, 25.5], [7.78, 9.08, 24.84], [2.75, 7.69, 25.25], [0.14, 13.02, 37.83], [3.3, 11.92, 37.96], [1.72, 10.83, 35.23], [1.72, 0.97, 35.23], [0.14, 13.03, 32.64], [3.3, 11.93, 32.64], [1.73, 10.72, 30.14], [1.85, 0.97, 29.97], [0.23, 12.44, 27.63], [3.29, 12.3, 27.79], [0.14, 6.44, 37.83], [3.3, 5.34, 37.96], [1.72, 4.25, 35.23], [1.72, 7.55, 35.23], [0.14, 6.45, 32.64], [3.3, 5.35, 32.64], [1.7, 4.21, 29.75], [1.7, 7.46, 29.84], [0.99, 6.34, 25.61], [3.63, 4.96, 27.32], [3.3, 2.05, 37.83], [6.46, 0.95, 37.96], [4.88, 13.03, 35.23], [4.88, 3.16, 35.23], [3.3, 2.06, 32.64], [6.45, 0.97, 32.64], [5.02, 0.07, 30.1], [4.87, 3.2, 29.84], [4.04, 1.86, 26.24], [7.2, 1.15, 26.88], [3.3, 8.63, 37.83], [6.46, 7.53, 37.96], [4.88, 6.45, 35.23], [4.88, 9.74, 35.23], [3.3, 8.64, 32.64], [6.45, 7.55, 32.64], [4.76, 6.46, 30.04], [4.8, 9.77, 29.88], [3.17, 9.11, 26.8], [6.15, 7.74, 27.54], [6.45, 4.24, 37.83], [0.15, 3.14, 37.96], [8.03, 2.06, 35.23], [8.03, 5.35, 35.23], [6.45, 4.26, 32.64], [0.14, 3.16, 32.64], [8.18, 2.06, 29.92], [8.18, 5.36, 30.0], [6.77, 4.34, 27.42], [0.75, 2.43, 27.17], [6.45, 10.82, 37.83], [0.15, 9.72, 37.96], [8.03, 8.64, 35.23], [8.03, 11.93, 35.23], [6.45, 10.84, 32.64], [0.14, 9.74, 32.64], [7.88, 8.61, 30.09], [7.96, 11.91, 30.12], [6.17, 11.28, 27.3], [0.06, 9.01, 27.64]], "relaxed_positions_A": [[7.81, 1.24, 6.98], [3.29, 2.44, 7.15], [8.0, 4.89, 6.84], [1.1, 6.61, 7.98], [6.4, 0.03, 7.84], [1.55, 1.46, 7.76], [5.75, 8.11, 7.96], [1.88, 10.69, 7.75], [5.86, 4.38, 7.87], [8.92, 2.4, 8.5], [9.07, 7.75, 8.8], [4.27, 1.09, 8.49], [4.16, 9.13, 8.91], [8.41, 11.26, 8.99], [2.22, 13.11, 9.54], [6.93, 6.92, 9.35], [2.3, 7.63, 9.52], [7.05, 1.35, 9.66], [2.72, 4.25, 9.34], [6.17, 11.2, 10.14], [0.5, 9.07, 10.5], [0.47, 1.21, 10.48], [5.06, 7.72, 10.65], [5.14, 2.4, 10.57], [9.19, 4.72, 10.8], [3.24, 6.55, 11.49], [8.02, 0.18, 11.47], [3.27, 1.16, 11.35], [7.98, 8.14, 11.48], [3.3, 10.73, 11.51], [6.94, 4.67, 11.88], [1.44, 2.43, 12.28], [1.4, 7.76, 12.33], [6.03, 1.18, 12.38], [5.98, 9.02, 12.4], [0.55, 11.29, 12.74], [4.16, 13.16, 13.28], [8.89, 6.82, 13.28], [4.16, 7.72, 13.28], [8.89, 1.53, 13.28], [4.16, 4.08, 13.28], [7.77, 11.29, 13.81], [2.34, 9.02, 14.15], [2.28, 1.18, 14.18], [6.92, 7.76, 14.22], [6.86, 2.44, 14.25], [1.43, 4.71, 14.58], [5.04, 6.58, 15.12], [0.31, 0.24, 15.12], [5.04, 1.14, 15.12], [0.31, 8.11, 15.12], [5.04, 10.66, 15.12], [8.65, 4.71, 15.66], [3.22, 2.44, 15.99], [3.17, 7.76, 16.02], [7.8, 1.18, 16.07], [7.75, 9.02, 16.09], [2.32, 11.29, 16.43], [5.93, 13.16, 16.97], [1.19, 6.82, 16.97], [5.93, 7.72, 16.97], [1.19, 1.53, 16.97], [5.93, 4.08, 16.97], [0.07, 11.29, 17.5], [4.11, 9.02, 17.84], [4.05, 1.18, 17.87], [8.69, 7.76, 17.91], [8.63, 2.44, 17.94], [3.2, 4.71, 18.27], [6.81, 6.58, 18.81], [2.08, 0.24, 18.81], [6.81, 1.14, 18.81], [2.08, 8.11, 18.81], [6.81, 10.66, 18.81], [0.96, 4.71, 19.35], [4.97, 2.49, 19.69], [4.92, 7.76, 19.71], [0.14, 1.19, 19.8], [0.06, 9.05, 19.74], [4.12, 11.29, 20.2], [7.69, 0.12, 20.68], [2.96, 6.71, 20.64], [7.69, 7.74, 20.65], [3.0, 1.52, 20.68], [7.89, 4.04, 20.6], [1.85, 11.33, 21.24], [5.85, 8.98, 21.52], [5.79, 1.22, 21.62], [0.99, 7.83, 21.52], [1.03, 2.53, 21.62], [4.97, 4.76, 21.92], [8.61, 6.5, 22.4], [3.83, 0.27, 22.6], [8.49, 1.38, 22.65], [3.88, 7.96, 22.49], [8.32, 10.84, 22.48], [1.76, 5.02, 23.38], [6.57, 2.64, 23.35], [6.68, 7.77, 23.42], [1.81, 1.07, 23.3], [1.93, 8.99, 23.29], [4.83, 10.6, 24.76], [0.08, 0.1, 24.18], [4.74, 6.61, 24.23], [0.08, 7.75, 24.26], [4.68, 1.63, 24.33], [7.72, 5.05, 25.08], [1.09, 10.8, 25.51], [7.8, 9.1, 24.92], [2.75, 7.71, 25.29], [0.12, 12.99, 37.71], [3.28, 11.89, 37.84], [1.7, 10.81, 35.11], [1.7, 0.94, 35.1], [0.12, 13.0, 32.51], [3.27, 11.91, 32.51], [1.73, 10.66, 30.04], [1.8, 0.9, 29.96], [0.15, 12.37, 27.64], [3.21, 12.35, 27.77], [0.12, 6.41, 37.71], [3.28, 5.31, 37.84], [1.7, 4.23, 35.11], [1.7, 7.52, 35.1], [0.12, 6.42, 32.51], [3.27, 5.33, 32.51], [1.72, 4.14, 29.7], [1.69, 7.39, 29.85], [1.04, 6.41, 25.6], [3.63, 4.94, 27.31], [3.27, 2.02, 37.71], [6.43, 0.92, 37.84], [4.85, 13.0, 35.11], [4.85, 3.13, 35.1], [3.27, 2.04, 32.51], [6.43, 0.94, 32.51], [5.05, 0.11, 29.98], [4.89, 3.21, 29.8], [4.1, 1.86, 26.25], [7.2, 1.12, 26.9], [3.27, 8.6, 37.71], [6.43, 7.5, 37.84], [4.85, 6.42, 35.11], [4.85, 9.71, 35.1], [3.27, 8.62, 32.51], [6.43, 7.52, 32.51], [4.74, 6.47, 29.92], [4.76, 9.77, 29.81], [3.19, 9.15, 26.75], [6.07, 7.75, 27.49], [6.43, 4.22, 37.71], [0.12, 3.12, 37.84], [8.01, 2.03, 35.11], [8.0, 5.33, 35.1], [6.43, 4.23, 32.51], [0.12, 3.13, 32.51], [8.16, 2.07, 29.88], [8.15, 5.34, 29.95], [6.73, 4.24, 27.4], [0.79, 2.34, 27.21], [6.43, 10.8, 37.71], [0.12, 9.7, 37.84], [8.01, 8.61, 35.11], [8.0, 11.9, 35.1], [6.43, 10.81, 32.51], [0.12, 9.71, 32.51], [7.83, 8.62, 29.97], [7.89, 11.86, 30.05], [6.0, 11.35, 27.18], [0.15, 8.9, 27.65]], "largest_force_eV_per_A": 0.062}, "notes_on_the_results": {"warnings": ["La₄O₄Se₃'s bare levels, and so the dipole, are those of its partly filled plane, and may be far from a real surface's. So may the line-up, where the crystals hardly bond.", "The joined cell has rearranged, moving an atom of Se in La₄O₄Se₃ by 2.6 Å and an atom of Tm in TmTl by 2.1 Å, and another search could end elsewhere.", "The crystals have begun to react or mix, and the values include that. These atoms have lost at least half of their shortest bonds to their own crystal, and are bonded to the other: 3 Se of La₄O₄Se₃ (from Se to Tm) and 1 Tm of TmTl (from Tl to O).", "Alone, the slab of La₄O₄Se₃ has rearranged, moving an atom of Se by 3.0 Å, much as in the joined cell. Its bare levels are that slab's, and the work is measured against it."]}, "run_times": ["structure search with the learned potential PET-MAD and D3 (170 atoms): 337 s on 16 vCPUs (Intel Xeon).", "r²SCAN+rVV10 potentials and edges of a bulk crystal in our DFT code (11 atoms): 9 s on 16 vCPUs (AMD EPYC).", "HSE06 band edges of a bulk crystal in our DFT code (11 atoms): 18 s on 16 vCPUs (AMD EPYC).", "r²SCAN+rVV10 relaxation of a slab in our DFT code, 3 runs (60 to 170 atoms): 157 to 1,074 s each on 16 vCPUs (Intel Xeon).", "r²SCAN+rVV10 single point of a slab in our DFT code (170 atoms): 630 s on 60 vCPUs (Intel Xeon).", "r²SCAN+rVV10 single point of a slab in our DFT code, 2 runs (60 to 110 atoms): 128 to 332 s each on 16 vCPUs (Intel Xeon)."]}